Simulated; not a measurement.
{"series": "Diffusion of Fe along grain boundaries of Ir (fcc)", "what_changes": "the boundary", "about": "These values are gathered from the members' own records, and the series may have further members that aren't given here. A pair of members is compared in the methods that have both. The methods disagree on it if two put it in opposite orders, each by more than any stated margin, and it's otherwise too close to tell if one is within that margin. Signs are counted likewise. A percentage is null where the mean size is within the margin. Agreement between methods doesn't show that they're right.", "quantities": [{"quantity": "activation energy in the easiest direction, in eV", "methods_and_checks": ["r²SCAN forms and saddles in the DFT code, from a learned potential's search, with the other methods as single points on those structures, scaled to their own lattices. They're at 0 K, with one defect in a small periodic cell. Each activation energy counts from the lowest state in its own cell, so a boundary that binds the mover can have a higher one than the crystal and still carry more. H, B, C, N and O were made to travel only as interstitials. This sort missed its lab check, of activation energies in metals. Differences between guests in one metal were off by 0.41 eV, or 148% of their measured size. Differences between metals' self-diffusion were off by 0.50 eV, or 54% of their measured size. Most guests' measurements are of the triple product, which includes segregation, and were compared with the route's top over the guest in the perfect crystal. The median of three of our higher-energy boundaries stood for a polycrystal. Each was taken in its easiest direction, though a real polycrystal needs the harder ones too."], "members": [{"member": "Σ11 (113)[1-10] symmetric tilt boundary", "r²SCAN": 2.66, "PBEsol": 2.9, "RPBE": 2.48}, {"member": "Σ5 (210)[001] symmetric tilt boundary", "r²SCAN": 2.48, "PBEsol": 2.5, "RPBE": 2.23}, {"member": "Σ5 (310)[001] symmetric tilt boundary", "r²SCAN": 2.06, "PBEsol": 2.05, "RPBE": 1.86}], "agreement": {"margin": 0.05, "PBEsol against r²SCAN": {"on_each_member's_sign": {"agree": 3, "disagree": 0}, "on_each_pair's_order": {"agree": 3, "disagree": 0}, "mean_difference": 0.0833, "mean_absolute_difference_as_percent_of_the_mean_size": 3.8, "mean_absolute_difference_in_changes_between_members_as_percent_of_their_mean_size": 41.7}, "RPBE against r²SCAN": {"on_each_member's_sign": {"agree": 3, "disagree": 0}, "on_each_pair's_order": {"agree": 3, "disagree": 0}, "mean_difference": -0.21, "mean_absolute_difference_as_percent_of_the_mean_size": 8.8, "mean_absolute_difference_in_changes_between_members_as_percent_of_their_mean_size": 11.7}}}, {"quantity": "segregation energy of the lowest state, in eV (negative where it's bound)", "methods_and_checks": ["r²SCAN forms and saddles in the DFT code, from a learned potential's search, with the other methods as single points on those structures, scaled to their own lattices. They're at 0 K, with one defect in a small periodic cell. Each activation energy counts from the lowest state in its own cell, so a boundary that binds the mover can have a higher one than the crystal and still carry more. H, B, C, N and O were made to travel only as interstitials. This sort missed its lab check, of activation energies in metals. Differences between guests in one metal were off by 0.41 eV, or 148% of their measured size. Differences between metals' self-diffusion were off by 0.50 eV, or 54% of their measured size. Most guests' measurements are of the triple product, which includes segregation, and were compared with the route's top over the guest in the perfect crystal. The median of three of our higher-energy boundaries stood for a polycrystal. Each was taken in its easiest direction, though a real polycrystal needs the harder ones too."], "members": [{"member": "Σ11 (113)[1-10] symmetric tilt boundary", "r²SCAN": -0.15, "PBEsol": -0.11, "RPBE": -0.12}, {"member": "Σ5 (210)[001] symmetric tilt boundary", "r²SCAN": -0.17, "PBEsol": -0.18, "RPBE": -0.14}, {"member": "Σ5 (310)[001] symmetric tilt boundary", "r²SCAN": -0.08, "PBEsol": -0.1, "RPBE": -0.08}], "agreement": {"margin": 0.05, "PBEsol against r²SCAN": {"on_each_member's_sign": {"agree": 3, "disagree": 0}, "on_each_pair's_order": {"agree": 1, "disagree": 0, "too_close_to_tell": 2}, "mean_difference": 0.00333, "mean_absolute_difference_as_percent_of_the_mean_size": 17.5, "mean_absolute_difference_in_changes_between_members_as_percent_of_their_mean_size": 66.7}, "RPBE against r²SCAN": {"on_each_member's_sign": {"agree": 3, "disagree": 0}, "on_each_pair's_order": {"agree": 1, "disagree": 0, "too_close_to_tell": 2}, "mean_difference": 0.02, "mean_absolute_difference_as_percent_of_the_mean_size": 15.0, "mean_absolute_difference_in_changes_between_members_as_percent_of_their_mean_size": 33.3}}}, {"quantity": "activation energy in the easiest direction less the perfect crystal's, in eV", "methods_and_checks": ["r²SCAN forms and saddles in the DFT code, from a learned potential's search, with the other methods as single points on those structures, scaled to their own lattices. They're at 0 K, with one defect in a small periodic cell. Each activation energy counts from the lowest state in its own cell, so a boundary that binds the mover can have a higher one than the crystal and still carry more. H, B, C, N and O were made to travel only as interstitials. This sort missed its lab check, of activation energies in metals. Differences between guests in one metal were off by 0.41 eV, or 148% of their measured size. Differences between metals' self-diffusion were off by 0.50 eV, or 54% of their measured size. Most guests' measurements are of the triple product, which includes segregation, and were compared with the route's top over the guest in the perfect crystal. The median of three of our higher-energy boundaries stood for a polycrystal. Each was taken in its easiest direction, though a real polycrystal needs the harder ones too."], "members": [{"member": "Σ11 (113)[1-10] symmetric tilt boundary", "r²SCAN": -1.48, "PBEsol": -1.53, "RPBE": -1.4}, {"member": "Σ5 (210)[001] symmetric tilt boundary", "r²SCAN": -1.66, "PBEsol": -1.93, "RPBE": -1.64}, {"member": "Σ5 (310)[001] symmetric tilt boundary", "r²SCAN": -2.08, "PBEsol": -2.38, "RPBE": -2.01}], "agreement": {"margin": 0.05, "PBEsol against r²SCAN": {"on_each_member's_sign": {"agree": 3, "disagree": 0}, "on_each_pair's_order": {"agree": 3, "disagree": 0}, "mean_difference": -0.207, "mean_absolute_difference_as_percent_of_the_mean_size": 11.9, "mean_absolute_difference_in_changes_between_members_as_percent_of_their_mean_size": 41.7}, "RPBE against r²SCAN": {"on_each_member's_sign": {"agree": 3, "disagree": 0}, "on_each_pair's_order": {"agree": 3, "disagree": 0}, "mean_difference": 0.0567, "mean_absolute_difference_as_percent_of_the_mean_size": 3.3, "mean_absolute_difference_in_changes_between_members_as_percent_of_their_mean_size": 10.0}}}, {"quantity": "activation energy of that mover's dilute flux in the easiest direction less the perfect crystal's, in eV (with the segregation energy counted)", "methods_and_checks": ["r²SCAN forms and saddles in the DFT code, from a learned potential's search, with the other methods as single points on those structures, scaled to their own lattices. They're at 0 K, with one defect in a small periodic cell. Each activation energy counts from the lowest state in its own cell, so a boundary that binds the mover can have a higher one than the crystal and still carry more. H, B, C, N and O were made to travel only as interstitials. This sort missed its lab check, of activation energies in metals. Differences between guests in one metal were off by 0.41 eV, or 148% of their measured size. Differences between metals' self-diffusion were off by 0.50 eV, or 54% of their measured size. Most guests' measurements are of the triple product, which includes segregation, and were compared with the route's top over the guest in the perfect crystal. The median of three of our higher-energy boundaries stood for a polycrystal. Each was taken in its easiest direction, though a real polycrystal needs the harder ones too."], "members": [{"member": "Σ11 (113)[1-10] symmetric tilt boundary", "r²SCAN": -1.63, "PBEsol": -1.64, "RPBE": -1.51}, {"member": "Σ5 (210)[001] symmetric tilt boundary", "r²SCAN": -1.83, "PBEsol": -2.12, "RPBE": -1.78}, {"member": "Σ5 (310)[001] symmetric tilt boundary", "r²SCAN": -2.16, "PBEsol": -2.48, "RPBE": -2.09}], "agreement": {"margin": 0.05, "PBEsol against r²SCAN": {"on_each_member's_sign": {"agree": 3, "disagree": 0}, "on_each_pair's_order": {"agree": 3, "disagree": 0}, "mean_difference": -0.207, "mean_absolute_difference_as_percent_of_the_mean_size": 11.0, "mean_absolute_difference_in_changes_between_members_as_percent_of_their_mean_size": 58.5}, "RPBE against r²SCAN": {"on_each_member's_sign": {"agree": 3, "disagree": 0}, "on_each_pair's_order": {"agree": 3, "disagree": 0}, "mean_difference": 0.08, "mean_absolute_difference_as_percent_of_the_mean_size": 4.3, "mean_absolute_difference_in_changes_between_members_as_percent_of_their_mean_size": 13.2}}}]}